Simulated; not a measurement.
{"series": "Local modes of P_Si–N_i in 4H-SiC, by charge", "what_changes": "the charge", "about": "These values are gathered from the members' own records, and the series may have further members that aren't given here. A pair of members is compared in the methods that have both. The methods disagree on it if two put it in opposite orders, each by more than any stated margin, and it's otherwise too close to tell if one is within that margin. Signs are counted likewise. A percentage is null where the mean size is within the margin. Agreement between methods doesn't show that they're right.", "quantities": [{"quantity": "the harmonic wavenumber of the highest local vibrational mode of the defect's light atoms and their neighbours, in cm⁻¹", "methods_and_checks": ["Plane-wave PAW DFT in VASP, by finite displacements, in cells of 64 to 224 sites. Each method relaxes the defect itself, on one fixed lattice. A mode counts as local only outside the host's phonon bands, so a defect with none may still vibrate faster than one whose mode lies in a gap between them. Another method's value is for the mode that is highest in r²SCAN, though it may not be that method's own highest. It's r²SCAN's value times their ratio, which may be from a smaller cell or fewer k-points. A small v is a vacancy. For modes of heavier atoms, r²SCAN passed a check against 45 measured lines in semiconductors, with none in an oxide. It found no mode for one. Its harmonic values of the rest were 2.0% off on average and 9% at worst, and its changes between defects in one host were 8% off, with the right sign in 269 of the 270 that were over 3%. HSE06 was about 2% off, and PBEsol and RPBE 3 to 4% too low."], "members": [{"member": "0", "note": "In r²SCAN it lies 44% above the host's phonon bands. The light atom with the largest share is N (69%), which is nearest to C at 1.42 Å and P at 1.57 Å.", "r²SCAN": 1378.0, "HSE06": 1411.0, "PBEsol": 1360.0, "RPBE": 1350.0}, {"member": "+1", "note": "In r²SCAN it lies 43% above the host's phonon bands. The light atom with the largest share is N (47%), which is nearest to C at 1.36 Å and Si at 1.70 Å.", "r²SCAN": 1366.0, "HSE06": 1401.0, "PBEsol": 1359.0, "RPBE": 1348.0}], "agreement": {"margin": 10.0, "all methods": {"on_each_member's_sign": {"agree": 2, "disagree": 0}, "on_each_pair's_order": {"agree": 0, "disagree": 0, "too_close_to_tell": 1}}, "HSE06 against r²SCAN": {"on_each_member's_sign": {"agree": 2, "disagree": 0}, "on_each_pair's_order": {"agree": 0, "disagree": 0, "too_close_to_tell": 1}, "mean_difference": 34.0, "mean_absolute_difference_as_percent_of_the_mean_size": 2.5, "mean_absolute_difference_in_changes_between_members_as_percent_of_their_mean_size": 16.7}, "PBEsol against r²SCAN": {"on_each_member's_sign": {"agree": 2, "disagree": 0}, "on_each_pair's_order": {"agree": 0, "disagree": 0, "too_close_to_tell": 1}, "mean_difference": -12.5, "mean_absolute_difference_as_percent_of_the_mean_size": 0.9, "mean_absolute_difference_in_changes_between_members_as_percent_of_their_mean_size": 91.7}, "RPBE against r²SCAN": {"on_each_member's_sign": {"agree": 2, "disagree": 0}, "on_each_pair's_order": {"agree": 0, "disagree": 0, "too_close_to_tell": 1}, "mean_difference": -23.0, "mean_absolute_difference_as_percent_of_the_mean_size": 1.7, "mean_absolute_difference_in_changes_between_members_as_percent_of_their_mean_size": 83.3}}}]}